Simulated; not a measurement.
{"formula": "Ca5Rh2Au", "space_group": "I4/mcm", "property": "plasma frequency and Fermi velocity", "method": {"name": "r²SCAN", "program": "The DFT code and BoltzTraP2 26.3.1", "known_error": "In our tests on 28 metals, its plasma frequencies missed the measured ones by 13% in the median and were mostly too high, most of all in the magnets Fe and FeSn, at 1.7 and 2.6 times the measured."}, "notes": ["BoltzTraP2 interpolated the bands from 148 irreducible k-points. The sums over the Fermi surface are at 300 K, without spin–orbit coupling. The plasma frequency is Drude's, unscreened. All electrons are taken to have one mean free path λ, which isn't calculated. Correlations that make electrons heavier are left out."], "values": {"plasma_frequency_eV": 2.32, "rms_fermi_velocity_1e5_m_per_s": 3.2, "resistivity_times_mean_free_path_1e-16_ohm_m2": 31.7, "lowest_plasma_frequency_eV": 2.21, "highest_plasma_frequency_eV": 2.37, "resistivity_times_mean_free_path_along_best_axis_1e-16_ohm_m2": 31.4, "resistivity_times_mean_free_path_along_worst_axis_1e-16_ohm_m2": 32.1}, "structure": {"cell": {"a": 7.652, "c": 14.053}, "sites": [["Ca", "4c", 0, 0, 0], ["Ca", "16l", 0.1697, 0.6697, 0.1361], ["Rh", "8h", 0.377, 0.877, 0], ["Au", "4a", 0, 0, 0.25]], "relaxed_in": "r²SCAN", "starting_structure": "a guess, made by putting other elements into another crystal's structure, and relaxing or resizing it with learned potentials"}, "ground_state": {"method": "r²SCAN", "program": "dft", "energy_above_hull_meV_per_atom": 0, "magnetic_order": "none"}, "notes_on_the_results": {"notes": ["The plasma frequency is 2.37 eV in the ab plane and 2.21 along c, with a root mean square of 2.32. On their own k-mesh, these sums have 0.52 states per eV and atom at the Fermi level.", "The resistivity times λ is 31.4 × 10⁻¹⁶ Ω m² in the ab plane and 32.1 along c, with a harmonic mean of 31.7."]}, "run_times": {"this_property": ["r²SCAN single point with band energies, 5 runs (16 atoms, 5×5×5 k-mesh): from 12 s (bands at 66 k-points) to 40 s (bands at 320 k-points) on 16 vCPUs (AMD EPYC), summing to 1.9 min.", "BoltzTraP2, band interpolation and Boltzmann transport, 3 runs (16 atoms, 7 bands): from 2 s (27 irreducible k-points) to 2 s (148 irreducible k-points) on 4 vCPUs (Intel Xeon), summing to 6 s.", "Together these used 32 vCPU-minutes."]}}